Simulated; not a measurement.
{"formula": "SrCa4Co2N4", "space_group": "P4/ncc", "property": "orbital make-up of the electronic states", "method": {"name": "r²SCAN, with Löwdin's projections of the states", "program": "our DFT code", "known_error": "In our tests on 61 crystals, our DFT code and VASP agreed within 0.05 eV on a centre and 1 point on a share nine times in ten, but another choice of orbitals often changes a share by 10 to 60% of itself, and typically moves a centre by 0.1 eV, or by 0.3 for an early metal's d and 0.7 for a metal's p."}, "notes": ["Our DFT code projects the states on free atoms' orbitals, made orthogonal by Löwdin's method, and our own script averages over energy, so counts and shares are approximate.", "A shell's centre is the mean energy of the middle 80% of its filled states, over all its element's atoms, and its marks are the means around their 10% and 90% points. Its count includes its share of the bonds, so a formally empty shell has one too.", "What a shell has below the lowest energy that is counted, as in the 2s bands of N, O and F, is left out, so its count can be short.", "Energies are from the valence-band top, and states are counted down to −12 eV. A shell may have gaps between its marks, so its centre is a mean and needn't be a level. Weight in a distant band can pull a mark far out, and the centre too.", "The shares of the highest filled and the lowest empty state are means over any states that are degenerate with them. Those within 0.3 eV can differ, since a flatter band nearby can outweigh that state.", "The rest of the states lies in shells that aren't named, such as most elements' outer s, or in no orbital, as between the atoms. Most metals' empty p shells aren't projected on, so their neighbours' counts and shares take in part of that weight.", "The empty d shells of Sr and Ca are projected on for the shares, and not for the counts.", "The d shells of Sr and Ca are wide enough to take in part of the neighbours' states, so their weight in the filled states can be too high.", "The remaining notes are on the crystal's structure and ground state.", "r²SCAN can choose the wrong magnetic order, or give one to a crystal that really has none."], "caution": "The crystal's structure or ground state is in some doubt; see the notes after the results.", "values": {"filled_shells": {"Co 3d": {"electrons_per_atom": 7.6, "centre_eV": -1.75, "lower_mark_eV": -4.1, "upper_mark_eV": -0.1}, "N 2p": {"electrons_per_atom": 4.7, "centre_eV": -2.37, "lower_mark_eV": -4.1, "upper_mark_eV": -0.9}}, "shares_within_0.3_eV_of_the_valence_band_top_percent": {"Co 3d": 85, "Ca 3d": 5, "N 2p": 5, "Sr 4d": 2, "the rest": 3}, "shares_within_0.3_eV_of_the_conduction_band_bottom_percent": {"Ca 3d": 26, "Sr 4d": 23, "Co 3d": 13, "N 2p": 11, "the rest": 27}, "shares_of_the_highest_filled_state_percent": {"Co 3d": 85, "Ca 3d": 5, "N 2p": 5, "Sr 4d": 1, "the rest": 4}, "shares_of_the_lowest_empty_state_percent": {"Ca 3d": 27, "Sr 4d": 21, "Co 3d": 15, "N 2p": 7, "the rest": 30}}, "structure": {"origin_choice": 2, "cell": {"a": 8.17, "c": 12.077}, "sites": [["Sr", "4c", 0.25, 0.25, 0.1539], ["Ca", "16g", 0.0804, 0.6314, 0.0946], ["Co", "8f", 0.0919, 0.9081, 0.25], ["N", "16g", 0.0582, 0.6334, 0.8938]], "relaxed_in": "r²SCAN", "starting_structure": "a guess, made by putting other elements into another crystal's structure, and relaxing or resizing it with learned potentials"}, "ground_state": {"method": "r²SCAN", "program": "our DFT code", "energy_above_hull_meV_per_atom": 0, "magnetic_order": "antiferromagnetic"}, "notes_on_the_results": {"notes": ["The remaining notes are on the crystal's structure and ground state.", "Without a U, the gap in r²SCAN of a compound with moments on an open d shell can be several times too narrow."]}, "run_times": {"this_property": ["Our DFT code, r²SCAN single point with density of states, 2 runs (44 atoms, 48 k-points, 245-point k-mesh for the density of states, spin-polarised): 11 min each on 16 vCPUs (Intel Xeon).", "Of these, the runs added for the analysis of the shells (methods run: r²SCAN) used 2.9 vCPU-hours.", "Of these, the runs added for the analysis of the band edges (methods run: r²SCAN) used 2.8 vCPU-hours.", "A calculation may also rest on runs that weren't added for it."]}}